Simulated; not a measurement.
{"series": "Ordered monolayers: R–SO₃H → RSO₃* + H*; bare tetragonal SrTiO₃(001), SrO-ended; 2.20 molecules per nm²", "what_changes": "the tail", "about": "These values are gathered from the members' own records, and the series may have further members that aren't given here. A pair of members is compared in the methods that have both. The methods disagree on it if two put it in opposite orders, each by more than any stated margin, and it's otherwise too close to tell if one is within that margin. Signs are counted likewise. A percentage is null where the mean size is within the margin. Agreement between methods doesn't show that they're right.", "quantities": [{"quantity": "the energy of the equation, per molecule, in eV", "methods_and_checks": ["Plane-wave PAW DFT in VASP 6.6.1, at 0 K with no vibrations. rev-vdW-DF2 relaxed the structures, and r²SCAN+rVV10, optB88-vdW and BEEF-vdW are single points on those. This slab is thin: with four more planes, one layer's change of work function grew by 0.29 eV (12%), and the energy moved by at most 0.05 eV (4%). These calculations missed our marks against measured monolayers, as their changes of work function are off by 69 to 87%, mostly too negative, and their energies are unchecked. A second, harder search of 55 random layers found a packing over 0.1 eV lower for 3 of them, by up to 0.3 eV (16%). It moved their changes of work function, which depend strongly on the packing, by about 0.14 eV (12%) on average, and by up to 1.6 eV."], "members": [{"member": "R = butyl", "rev-vdW-DF2": -3.2, "r²SCAN+rVV10": -3.44, "optB88-vdW": -3.49, "BEEF-vdW": -3.14}, {"member": "R = phenyl", "rev-vdW-DF2": -3.19, "r²SCAN+rVV10": -3.47, "optB88-vdW": -3.46, "BEEF-vdW": -3.08}, {"member": "R = octyl", "rev-vdW-DF2": -3.46, "r²SCAN+rVV10": -3.71, "optB88-vdW": -3.88, "BEEF-vdW": -3.35}, {"member": "R = dodecyl", "rev-vdW-DF2": -3.79, "r²SCAN+rVV10": -4.04, "optB88-vdW": -4.34, "BEEF-vdW": -3.68}, {"member": "R = octadecyl", "rev-vdW-DF2": -4.31, "r²SCAN+rVV10": -4.56, "optB88-vdW": -5.07, "BEEF-vdW": -4.11}], "agreement": {"margin": 0.1, "all methods": {"on_each_member's_sign": {"agree": 5, "disagree": 0}, "on_each_pair's_order": {"agree": 9, "disagree": 0, "too_close_to_tell": 1}}, "r²SCAN+rVV10 against rev-vdW-DF2": {"on_each_member's_sign": {"agree": 5, "disagree": 0}, "on_each_pair's_order": {"agree": 9, "disagree": 0, "too_close_to_tell": 1}, "mean_difference": -0.254, "mean_absolute_difference_as_percent_of_the_mean_size": 7.1, "mean_absolute_difference_in_changes_between_members_as_percent_of_their_mean_size": 2.8}, "optB88-vdW against rev-vdW-DF2": {"on_each_member's_sign": {"agree": 5, "disagree": 0}, "on_each_pair's_order": {"agree": 9, "disagree": 0, "too_close_to_tell": 1}, "mean_difference": -0.458, "mean_absolute_difference_as_percent_of_the_mean_size": 12.8, "mean_absolute_difference_in_changes_between_members_as_percent_of_their_mean_size": 43.8}, "BEEF-vdW against rev-vdW-DF2": {"on_each_member's_sign": {"agree": 5, "disagree": 0}, "on_each_pair's_order": {"agree": 9, "disagree": 0, "too_close_to_tell": 1}, "mean_difference": 0.118, "mean_absolute_difference_as_percent_of_the_mean_size": 3.3, "mean_absolute_difference_in_changes_between_members_as_percent_of_their_mean_size": 9.9}}}, {"quantity": "the change of work function, in eV", "methods_and_checks": ["Plane-wave PAW DFT in VASP 6.6.1, at 0 K with no vibrations. rev-vdW-DF2 relaxed the structures, and r²SCAN+rVV10, optB88-vdW and BEEF-vdW are single points on those. This slab is thin: with four more planes, one layer's change of work function grew by 0.29 eV (12%), and the energy moved by at most 0.05 eV (4%). These calculations missed our marks against measured monolayers, as their changes of work function are off by 69 to 87%, mostly too negative, and their energies are unchecked. A second, harder search of 55 random layers found a packing over 0.1 eV lower for 3 of them, by up to 0.3 eV (16%). It moved their changes of work function, which depend strongly on the packing, by about 0.14 eV (12%) on average, and by up to 1.6 eV."], "members": [{"member": "R = butyl", "rev-vdW-DF2": 1.16, "r²SCAN+rVV10": 1.29, "optB88-vdW": 1.17, "BEEF-vdW": 1.23}, {"member": "R = phenyl", "rev-vdW-DF2": 1.51, "r²SCAN+rVV10": 1.65, "optB88-vdW": 1.52, "BEEF-vdW": 1.59}, {"member": "R = octyl", "rev-vdW-DF2": 1.24, "r²SCAN+rVV10": 1.37, "optB88-vdW": 1.25, "BEEF-vdW": 1.31}, {"member": "R = dodecyl", "rev-vdW-DF2": 1.61, "r²SCAN+rVV10": 1.74, "optB88-vdW": 1.62, "BEEF-vdW": 1.67}, {"member": "R = octadecyl", "rev-vdW-DF2": 1.63, "r²SCAN+rVV10": 1.76, "optB88-vdW": 1.64, "BEEF-vdW": 1.69}], "agreement": {"margin": 0.3, "all methods": {"on_each_member's_sign": {"agree": 5, "disagree": 0}, "on_each_pair's_order": {"agree": 5, "disagree": 0, "too_close_to_tell": 5}}, "r²SCAN+rVV10 against rev-vdW-DF2": {"on_each_member's_sign": {"agree": 5, "disagree": 0}, "on_each_pair's_order": {"agree": 5, "disagree": 0, "too_close_to_tell": 5}, "mean_difference": 0.132, "mean_absolute_difference_as_percent_of_the_mean_size": 9.2, "mean_absolute_difference_in_changes_between_members_as_percent_of_their_mean_size": null}, "optB88-vdW against rev-vdW-DF2": {"on_each_member's_sign": {"agree": 5, "disagree": 0}, "on_each_pair's_order": {"agree": 5, "disagree": 0, "too_close_to_tell": 5}, "mean_difference": 0.01, "mean_absolute_difference_as_percent_of_the_mean_size": 0.7, "mean_absolute_difference_in_changes_between_members_as_percent_of_their_mean_size": null}, "BEEF-vdW against rev-vdW-DF2": {"on_each_member's_sign": {"agree": 5, "disagree": 0}, "on_each_pair's_order": {"agree": 5, "disagree": 0, "too_close_to_tell": 5}, "mean_difference": 0.068, "mean_absolute_difference_as_percent_of_the_mean_size": 4.8, "mean_absolute_difference_in_changes_between_members_as_percent_of_their_mean_size": null}}}]}